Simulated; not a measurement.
{"formula": "TaPtTe2", "space_group": "P2_1/c", "property": "Bader charges", "method": {"name": "r²SCAN+rVV10, with Bader's analysis of the density", "program": "our DFT code", "known_error": "In our tests on over 100 crystals, our DFT code's and VASP's mean charges of an element differed by 0.01 e in the median, and by about 0.3 e at most, in perchlorates, where our DFT code's match a calculation with all the electrons."}, "notes": ["Sites are numbered by element in the order of the structure's list, and are given only where an element's atoms differ by 0.05 e or more.", "A Bader charge is not an oxidation state: in a salt it's usually smaller, and in an alloy it also counts how the atoms share the space.", "Our own script averages the atoms' charges, and gives any maximum of the density on a bond between two like atoms of a non-metal or metalloid to those atoms.", "Electrons between the atoms, as in an electride, count as an atom's unless the density has a maximum there.", "The values leave out spin–orbit coupling."], "structure": {"cell": {"a": 8.473, "b": 6.379, "c": 8.071, "beta": 116.1}, "sites": [["Pt", "4e", 0.1226, 0.1453, 0.0554], ["Ta", "4e", 0.0244, 0.5219, 0.8184], ["Te", "4e", 0.2323, 0.7292, 0.1492], ["Te", "4e", 0.3264, 0.2329, 0.4069]], "relaxed_in": "r²SCAN+rVV10", "starting_structure": "a guess, made by putting other elements into a known structure and scaling its cell"}, "values": {"mean_charges_e": {"Pt": -0.91, "Ta": 1.35, "Te": -0.22}, "charges_of_unlike_sites_e": {"Te1": -0.32, "Te2": -0.13}, "mean_basin_volumes_Å3": {"Pt": 20.0, "Ta": 14.8, "Te": 31.6}}, "ground_state": {"method": "r²SCAN+rVV10", "program": "our DFT code", "energy_above_hull_meV_per_atom": 126, "magnetic_order": "none"}, "run_times": {"this_property": ["Our DFT code, r²SCAN+rVV10 single point with Bader charges (16 atoms, 240 k-points): 29 s on 16 vCPUs (Intel Xeon)."]}}